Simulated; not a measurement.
{"series": "Wet etching by HF₂⁻, with 3 further water molecules: SiH–SiH₃, with SiH₃ or OSiH₃ on the centre", "what_changes": "the number of OSiH₃ groups on the centre", "about": "These values are gathered from the members' own records, and the series may have further members that aren't given here. A pair of members is compared in the methods that have both. The methods disagree on it if two put it in opposite orders, each by more than any stated margin, and it's otherwise too close to tell if one is within that margin. Signs are counted likewise. A percentage is null where the mean size is within the margin. Agreement between methods doesn't show that they're right.", "quantities": [{"quantity": "the free-energy barrier at 25 °C, in kJ/mol, as the largest rise from the separate reactants, their complex or an intermediate", "methods_and_checks": ["Each cluster is a free molecule, whose name gives the bond that breaks after a dash, or as atoms 1 and 2 of its SMILES, and one step's rate isn't a film's etch rate. The functionals' values are def2-TZVPD single points by PySCF 2.15.1, in SMD water unless another continuum is named, on B3LYP-D4's structures, which a learned potential proposed, and with B3LYP-D4's vibrations. Any CCSD(T) is Psi4 1.11's DLPNO, with MP2's correction to the basis limit and ωB97M-V's solvation. The separate reactants are the cluster alone, and the etchant with its waters, each at 1 mol/L but for water, which is pure. Every method's barrier is along the path whose top is the lowest found by ωB97M-V, though it may start from a minimum beside that path, and every method's highest free energy is on that same path, which needn't be the lowest by the other methods. These calculations missed their check against measurements. ωB97M-V's barriers are 13 kJ/mol (17%) off on average for molecules in water, and order 49 of 53 clearly different pairs rightly, but its differences are about as far off as the measured ones are large. Against films' etch rates it's 27 kJ/mol (30%) off for Si, Ge and their compounds, and 44 (54%) too low for metals' oxides. It orders only 24 of 35 clear pairs of films rightly, and wrongly makes nitride faster than silica in dilute HF, and Ge slower than Si in H₂O₂."], "members": [{"member": "SiH(SiH₃)₂–SiH₃", "note": "Associative.", "ωB97M-V": 118.3, "PBE0-D3(BJ)": 127.9, "r²SCAN-D4": 119.4, "LC-ωPBE-D3(BJ)": 137.2, "CCSD(T)": 135.3, "ωB97M-V in C-PCM": 118.2}, {"member": "SiH(OSiH₃)(SiH₃)–SiH₃", "note": "Associative.", "ωB97M-V": 77.8, "PBE0-D3(BJ)": 86.7, "r²SCAN-D4": 75.7, "LC-ωPBE-D3(BJ)": 98.6, "ωB97M-V in C-PCM": 73.5}, {"member": "SiH(OSiH₃)₂–SiH₃", "note": "Associative. Its record lists a doubt.", "ωB97M-V": 64.6, "PBE0-D3(BJ)": 72.6, "r²SCAN-D4": 65.9, "LC-ωPBE-D3(BJ)": 90.1, "ωB97M-V in C-PCM": 66.6}], "agreement": {"margin": 4.0, "all methods": {"on_each_member's_sign": {"agree": 3, "disagree": 0}, "on_each_pair's_order": {"agree": 3, "disagree": 0}}, "PBE0-D3(BJ) against ωB97M-V": {"on_each_member's_sign": {"agree": 3, "disagree": 0}, "on_each_pair's_order": {"agree": 3, "disagree": 0}, "mean_difference": 8.83, "mean_absolute_difference_as_percent_of_the_mean_size": 10.2, "mean_absolute_difference_in_changes_between_members_as_percent_of_their_mean_size": 3.0}, "r²SCAN-D4 against ωB97M-V": {"on_each_member's_sign": {"agree": 3, "disagree": 0}, "on_each_pair's_order": {"agree": 3, "disagree": 0}, "mean_difference": 0.1, "mean_absolute_difference_as_percent_of_the_mean_size": 1.7, "mean_absolute_difference_in_changes_between_members_as_percent_of_their_mean_size": 6.3}, "LC-ωPBE-D3(BJ) against ωB97M-V": {"on_each_member's_sign": {"agree": 3, "disagree": 0}, "on_each_pair's_order": {"agree": 3, "disagree": 0}, "mean_difference": 21.7, "mean_absolute_difference_as_percent_of_the_mean_size": 25.0, "mean_absolute_difference_in_changes_between_members_as_percent_of_their_mean_size": 12.3}, "ωB97M-V in C-PCM against ωB97M-V": {"on_each_member's_sign": {"agree": 3, "disagree": 0}, "on_each_pair's_order": {"agree": 3, "disagree": 0}, "mean_difference": -0.8, "mean_absolute_difference_as_percent_of_the_mean_size": 2.5, "mean_absolute_difference_in_changes_between_members_as_percent_of_their_mean_size": 11.7}}}, {"quantity": "the path's highest free energy above the separate reactants at 25 °C, in kJ/mol", "methods_and_checks": ["Each cluster is a free molecule, whose name gives the bond that breaks after a dash, or as atoms 1 and 2 of its SMILES, and one step's rate isn't a film's etch rate. The functionals' values are def2-TZVPD single points by PySCF 2.15.1, in SMD water unless another continuum is named, on B3LYP-D4's structures, which a learned potential proposed, and with B3LYP-D4's vibrations. Any CCSD(T) is Psi4 1.11's DLPNO, with MP2's correction to the basis limit and ωB97M-V's solvation. The separate reactants are the cluster alone, and the etchant with its waters, each at 1 mol/L but for water, which is pure. Every method's barrier is along the path whose top is the lowest found by ωB97M-V, though it may start from a minimum beside that path, and every method's highest free energy is on that same path, which needn't be the lowest by the other methods. These calculations missed their check against measurements. ωB97M-V's barriers are 13 kJ/mol (17%) off on average for molecules in water, and order 49 of 53 clearly different pairs rightly, but its differences are about as far off as the measured ones are large. Against films' etch rates it's 27 kJ/mol (30%) off for Si, Ge and their compounds, and 44 (54%) too low for metals' oxides. It orders only 24 of 35 clear pairs of films rightly, and wrongly makes nitride faster than silica in dilute HF, and Ge slower than Si in H₂O₂."], "members": [{"member": "SiH(SiH₃)₂–SiH₃", "ωB97M-V": 118.3, "PBE0-D3(BJ)": 127.9, "r²SCAN-D4": 119.4, "LC-ωPBE-D3(BJ)": 137.2, "CCSD(T)": 135.3, "ωB97M-V in C-PCM": 118.2}, {"member": "SiH(OSiH₃)(SiH₃)–SiH₃", "ωB97M-V": 77.8, "PBE0-D3(BJ)": 86.7, "r²SCAN-D4": 75.7, "LC-ωPBE-D3(BJ)": 98.6, "ωB97M-V in C-PCM": 73.5}, {"member": "SiH(OSiH₃)₂–SiH₃", "ωB97M-V": 64.6, "PBE0-D3(BJ)": 72.6, "r²SCAN-D4": 65.9, "LC-ωPBE-D3(BJ)": 90.1, "ωB97M-V in C-PCM": 66.6}], "agreement": {"margin": 4.0, "all methods": {"on_each_member's_sign": {"agree": 3, "disagree": 0}, "on_each_pair's_order": {"agree": 3, "disagree": 0}}, "PBE0-D3(BJ) against ωB97M-V": {"on_each_member's_sign": {"agree": 3, "disagree": 0}, "on_each_pair's_order": {"agree": 3, "disagree": 0}, "mean_difference": 8.83, "mean_absolute_difference_as_percent_of_the_mean_size": 10.2, "mean_absolute_difference_in_changes_between_members_as_percent_of_their_mean_size": 3.0}, "r²SCAN-D4 against ωB97M-V": {"on_each_member's_sign": {"agree": 3, "disagree": 0}, "on_each_pair's_order": {"agree": 3, "disagree": 0}, "mean_difference": 0.1, "mean_absolute_difference_as_percent_of_the_mean_size": 1.7, "mean_absolute_difference_in_changes_between_members_as_percent_of_their_mean_size": 6.3}, "LC-ωPBE-D3(BJ) against ωB97M-V": {"on_each_member's_sign": {"agree": 3, "disagree": 0}, "on_each_pair's_order": {"agree": 3, "disagree": 0}, "mean_difference": 21.7, "mean_absolute_difference_as_percent_of_the_mean_size": 25.0, "mean_absolute_difference_in_changes_between_members_as_percent_of_their_mean_size": 12.3}, "ωB97M-V in C-PCM against ωB97M-V": {"on_each_member's_sign": {"agree": 3, "disagree": 0}, "on_each_pair's_order": {"agree": 3, "disagree": 0}, "mean_difference": -0.8, "mean_absolute_difference_as_percent_of_the_mean_size": 2.5, "mean_absolute_difference_in_changes_between_members_as_percent_of_their_mean_size": 11.7}}}]}